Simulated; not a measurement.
{"formula": "Ti6MnIn2", "space_group": "P-62m", "property": "orbital make-up of the electronic states", "method": {"name": "r²SCAN, with Löwdin's projections of the states", "program": "our DFT code", "known_error": "In our tests on 61 crystals, our DFT code and VASP agreed within 0.05 eV on a centre and 1 point on a share nine times in ten, but another choice of orbitals often changes a share by 10 to 60% of itself, and typically moves a centre by 0.1 eV, or by 0.3 for an early metal's d and 0.7 for a metal's p."}, "notes": ["Our DFT code projects the states on free atoms' orbitals, made orthogonal by Löwdin's method, and our own script averages over energy, so counts and shares are approximate.", "A shell's centre is the mean energy of the middle 80% of its filled states, over all its element's atoms, and its marks are the means around their 10% and 90% points. Its count includes its share of the bonds, so a formally empty shell has one too.", "Energies are from the Fermi level, and states are counted down to −12 eV, or −17 for Ti 3d, In 5s and In 5p. A shell may have gaps between its marks, so its centre is a mean and needn't be a level. Weight in a distant band can pull a mark far out, and the centre too.", "Densities of states are of both spins, and are converged to about 5%, except beside narrow peaks and in dips. Those at the Fermi level are averaged over about 0.1 eV, so beside a steep edge they take in its tail.", "The rest of the states lies in shells that aren't named, such as most elements' outer s, or in no orbital, as between the atoms. Most metals' empty p shells aren't projected on, so their neighbours' counts and shares take in part of that weight.", "These states are calculated without spin–orbit coupling, which would split In 5p.", "The remaining notes are on the crystal's structure and ground state.", "A non-collinear magnetic order, of which none was calculated, may be lower.", "r²SCAN can give a metal moments that are too large, or that the real one lacks, and can choose the wrong order."], "caution": "The crystal's structure or ground state is in some doubt; see the notes after the results.", "values": {"filled_shells": {"Ti 3d": {"electrons_per_atom": 2.9, "centre_eV": -1.25, "lower_mark_eV": -3.2, "upper_mark_eV": -0.3}, "Mn 3d": {"electrons_per_atom": 5.8, "centre_eV": -2.48, "lower_mark_eV": -3.2, "upper_mark_eV": -1.0}, "In 5s": {"electrons_per_atom": 1.2, "centre_eV": -5.87, "lower_mark_eV": -7.7, "upper_mark_eV": -2.5}, "In 5p": {"electrons_per_atom": 2.7, "centre_eV": -2.29, "lower_mark_eV": -5.3, "upper_mark_eV": -0.7}}, "states_at_the_fermi_level_per_eV_per_atom": 0.34, "mean_states_per_eV_per_atom_in_ranges_from_the_fermi_level": {"−1.5 to 0 eV": 1.2, "−0.3 to 0 eV": 0.91, "0 to 0.3 eV": 0.41, "0 to 1.5 eV": 1.11}, "shares_at_the_fermi_level_percent": {"Ti 3d": 82, "In 5p": 6, "Mn 3d": 4, "In 5s": 1, "the rest": 8}, "states_at_the_fermi_level_per_eV_per_atom_of_its_element": {"Ti 3d": 0.42, "Mn 3d": 0.11, "In 5s": 0.008, "In 5p": 0.088}}, "structure": {"cell": {"a": 7.715, "c": 3.139}, "sites": [["Ti", "3f", 0.3573, 0, 0], ["Ti", "3g", 0.7477, 0, 0.5], ["Mn", "1a", 0, 0, 0], ["In", "2d", "1/3", "2/3", 0.5]], "relaxed_in": "r²SCAN", "starting_structure": "a guess, made by putting other elements into a known structure and scaling its cell"}, "ground_state": {"method": "r²SCAN", "program": "our DFT code", "energy_above_hull_meV_per_atom": 55, "magnetic_order": "antiferromagnetic"}, "notes_on_the_results": {"notes": ["Within 1.5 eV of the Fermi level the density of states, per eV and atom and averaged over about 0.1 eV, is highest (1.63) at the upper end of that range. Within 1.5 eV of the Fermi level it is lowest (0.32) at +0.05 eV.", "The remaining notes are on the crystal's structure and ground state.", "In its magnetic order, a distortion strains the crystal by up to 0.3% and shifts atoms by up to 0.02 Å, which is averaged out in the structure that is given."]}, "run_times": {"this_property": ["Our DFT code, r²SCAN single point with density of states (18 atoms, 6×6×6 k-mesh, 12×12×12 k-mesh for the density of states, spin-polarised): 4.0 min on 16 vCPUs (AMD EPYC)."]}}